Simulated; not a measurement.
{"material": "P6₃/mmc C(0001) on P4/nmm LaSF(001)", "family": "metals on semiconductors and insulators", "design": {"substrate": "LaSF", "film": "C P6_3/mmc", "fit": 1}, "method": "One abrupt interface between two stoichiometric slabs in vacuum, at 0 K, with the film strained to the substrate. Indices are on the axes of each space group's standard setting. Each crystal was relaxed beforehand in r²SCAN+rVV10 in VASP. The learned potential PET-MAD ranked its faces and endings, and with D3 chose the arrangement, and but for magnetic metals and some other magnets set the film's thinning and inner displacements and each slab's far face, which DFT holds as they are. r²SCAN+rVV10 in our DFT code (PAW, 480 eV, dipole correction) relaxed up to 6 Å on each side of the interface, and the same atoms of each slab alone, for up to three pairs of endings. The values are those of the pair with the highest work of separation less the cost of its two cuts, which is the potential's less what the bare slabs gain in DFT. Band edges are those of the unstrained bulk crystals in HSE06, plus any spin–orbit shift from r²SCAN in VASP, lined up by the atoms' potentials in each slab's middle, and followed to the interface along any field there.", "check_against_measurements": {"summary": "The barriers were compared with published measurements on 249 pairs, whatever face was measured and with a pair's two barriers related by its measured gap, and were 0.45 eV off for electrons and 0.53 for holes (root mean square), with the largest misses on wide gaps. Their differences between two substrates under one metal beat predicting none, though for electrons only narrowly without the gaps of over 5 eV, but those between two metals on one substrate didn't: they were 0.44 eV off against 0.38, though 70% of those measured at 0.2 eV or more had the right sign. The works were compared with those of 62 pairs, mostly from liquid drops on ceramics or glass and then raised by 28% (the median by which the solid metals' calculated surface energies exceed their liquids' measured surface tensions), and were 0.76 J/m² too high on average, most of all on nitrides, SiC and diamond, and their differences were worse than predicting none (1.04 against 0.54 J/m²). The dipole is unchecked. Where two metals' barriers were calculated to differ by 0.65 eV or more, the measured difference was typically a third of that, so a ranking of metals is the calculation's, and may not hold in real contacts. The 25 electron barriers that were calculated at 0.6 eV or less, with 1.5 eV or more for holes, were 0.5 eV too low on average. About a fifth of the library was added after this comparison: most of its magnets, ordered alloys and semimetals, every crystal of over 24 atoms, and those with Pr, Nd or a noble gas. Eleven electron barriers with those metals, seven of them Cr's, were then 0.77 eV off, or 0.43 without Cr on BN, which was 2.2 eV too low. Three more were stopped unfinished.", "properties": {"electron barrier": {"bar": "missed, with an error in a change of substrate of 0.63 eV, against a bar of 0.40 and 1.31 for predicting no change", "least_change_taken_as_resolved": "0.65 eV"}, "hole barrier": {"bar": "missed, with an error in a change of substrate of 0.80 eV, against a bar of 0.40 and 1.71 for predicting no change", "least_change_taken_as_resolved": "0.8 eV"}}, "failed": {"a barrier's change between two metals on one substrate": "an error of 0.44 eV, against a bar of 0.40 and 0.38 for predicting no change", "work of separation": "an error in a change of 1.04 J/m², against a bar of 0.45 and 0.54 for predicting no change"}}, "known_limit": "Against measurements of liquid metals on crystals with a gap, this method's works of separation did worse than predicting no change. They are those of ideal, clean faces, and can be many times the measured ones, above all on diamond, SiC and nitrides.", "warnings": ["Nothing tests how far the two crystals would react in time, or whether this interface could be grown. Other faces, endings or oxygen contents can give very different values."], "caution": "Some of these results are doubtful; see the notes after them.", "substrate": {"formula": "LaSF", "space_group": "P4/nmm", "lattice_lengths_A": [4.039, 4.039, 6.932], "face": "(001)", "cells_in_the_ending": 1, "outer_planes_before_relaxing": "S, La at 0.8 Å, F₂ at 2.4 Å", "on_the_relaxed_bare_face": "each element's outermost atom lies at a depth of 0.0 Å for S, 0.9 Å for La and 2.5 Å for F", "hse06_gap_eV": 2.35, "r2scan_rvv10_gap_without_spin_orbit_coupling_eV": 1.82, "spin_orbit_coupling_included": true, "bare_ionisation_energy_eV": 7.01, "bare_electron_affinity_eV": 4.66}, "film": {"formula": "C", "space_group": "P6_3/mmc", "lattice_lengths_A": [2.456, 2.456, 6.64], "face": "(0001)", "cells_in_the_ending": 1, "outer_planes_before_relaxing": "C₂, C₂ at 3.3 Å", "note": "The lattice lengths are the unstrained crystal's, and the bare levels the strained film's.", "bare_work_function_eV": 4.47}, "fit": "15 cells of C(0001) on 5 of LaSF(001), with [25-70] along [120], in 81.6 Å² and 210 atoms; the film is strained by +4.0% and +0.1% in the plane and +0.4% along its normal", "values": {"electron_barrier_eV": 0.15, "hole_barrier_eV": 2.2, "work_of_separation_J_per_m2": 0.29, "shortest_distance_across_A": 3.57, "interface_dipole_eV": -0.34}, "standard_errors": {"electron_barrier_eV": 0.2, "hole_barrier_eV": 0.2, "interface_dipole_eV": 0.2}, "definitions": {"electron_barrier_eV": "The substrate's conduction edge less the Fermi level.", "hole_barrier_eV": "The Fermi level less the substrate's valence edge.", "work_of_separation_J_per_m2": "The energy to part the interface into two relaxed slabs, with the film still strained.", "shortest_distance_across_A": "The shortest distance between an atom of the substrate and one of the film.", "interface_dipole_eV": "How far joining raises the film's levels against the substrate's, from where a common vacuum level puts them.", "standard_errors": "Rough allowances for tied endings, a field in a slab, charge in r²SCAN's bands or a semimetal's gap on the k-mesh. They aren't statistical, and leave out the method's own error."}, "search": ["the learned potential PET-MAD, with D3's dispersion, relaxed 32 placings, and has a work of separation of 0.20 J/m² for this one", "LaSF ends, before relaxing and in one cell of its face, in S, La at 0.8 Å, F₂ at 2.4 Å", "C ends, before relaxing and in one cell of its face, in C₂, C₂ at 3.3 Å"], "other_endings": [], "bonding": "shortest distance across 3.57 Å (C–S, the film's atom first); contacts within 1.17 times their covalent radii and 0.7 Å of both atoms' shortest: none", "structure": {"cell_A": [[4.039, 8.077, 0.0], [-8.077, 4.039, 0.0], [0.0, 0.0, 48.0]], "symbols": "S La F F La S S La F F La S S La F F La S S La F F La S S La F F La S S La F F La S S La F F La S S La F F La S S La F F La S S La F F La S S La F F La S S La F F La S S La F F La S S La F F La S S La F F La S C C C C C C C C C C C C C C C C C C C C C C C C C C C C C C C C C C C C C C C C C C C C C C C C C C C C C C C C C C C C C C C C C C C C C C C C C C C C C C C C C C C C C C C C C C C C C C C C C C C C C C C C C C C C C C C C C C C C C C C C", "substrate_atoms": 90, "positions_from_the_learned_potential_A": [[-2.02, 4.04, 7.44], [-4.03, 6.05, 8.34], [-4.03, 4.03, 9.96], [-2.02, 6.05, 9.95], [-2.02, 4.04, 11.56], [-4.04, 6.06, 12.38], [-2.02, 4.04, 14.49], [-4.04, 6.06, 15.31], [-4.04, 4.04, 16.9], [-2.02, 6.06, 16.9], [-2.02, 4.04, 18.49], [-4.04, 6.06, 19.32], [-2.02, 4.04, 21.42], [-4.04, 6.05, 22.24], [-4.04, 4.03, 23.85], [-2.02, 6.05, 23.85], [-2.02, 4.03, 25.47], [-4.04, 6.05, 26.34], [-2.02, 8.08, 7.44], [-4.03, 10.09, 8.34], [-4.03, 8.07, 9.96], [-2.02, 10.09, 9.95], [-2.02, 8.08, 11.56], [-4.04, 10.1, 12.38], [-2.02, 8.08, 14.49], [-4.04, 10.1, 15.31], [-4.04, 8.08, 16.9], [-2.02, 10.1, 16.9], [-2.02, 8.08, 18.49], [-4.04, 10.1, 19.32], [-2.02, 8.08, 21.42], [-4.04, 10.1, 22.24], [-4.03, 8.07, 23.85], [-2.01, 10.09, 23.85], [-2.01, 8.07, 25.44], [-4.04, 10.09, 26.35], [-6.06, 4.04, 7.44], [0.0, 2.01, 8.34], [-4.03, 12.11, 9.96], [-6.06, 6.05, 9.95], [-6.06, 4.04, 11.56], [-0.0, 2.02, 12.38], [-6.06, 4.04, 14.49], [-0.0, 2.02, 15.31], [0.0, 0.0, 16.9], [-6.06, 6.06, 16.9], [-6.06, 4.04, 18.49], [-0.0, 2.02, 19.32], [-6.06, 4.04, 21.42], [-0.0, 2.02, 22.24], [-4.03, 12.11, 23.86], [-6.06, 6.05, 23.85], [-6.05, 4.04, 25.45], [0.0, 2.02, 26.35], [-6.06, 8.08, 7.44], [0.0, 6.05, 8.34], [0.01, 4.03, 9.96], [2.02, 6.05, 9.95], [-6.06, 8.08, 11.56], [0.0, 6.06, 12.38], [2.02, 4.04, 14.49], [0.0, 6.06, 15.31], [-0.0, 4.04, 16.9], [2.02, 6.06, 16.9], [2.02, 4.04, 18.49], [0.0, 6.06, 19.32], [2.02, 4.04, 21.42], [0.0, 6.06, 22.24], [0.0, 4.04, 23.85], [2.02, 6.06, 23.85], [-6.06, 8.08, 25.43], [0.0, 6.06, 26.35], [2.02, 8.08, 7.44], [0.0, 10.09, 8.34], [0.01, 8.07, 9.96], [-2.02, 2.02, 9.95], [2.02, 8.08, 11.56], [0.0, 10.1, 12.38], [2.02, 8.08, 14.49], [0.0, 10.1, 15.31], [-0.0, 8.08, 16.9], [-2.02, 2.02, 16.9], [2.02, 8.08, 18.49], [0.0, 10.1, 19.32], [2.02, 8.08, 21.42], [-4.03, 2.02, 22.24], [0.01, 8.07, 23.85], [-2.01, 2.02, 23.86], [2.03, 8.08, 25.47], [0.0, 10.09, 26.35], [-2.65, 5.43, 40.56], [-1.58, 4.44, 40.56], [-2.57, 5.46, 37.0], [-2.84, 4.02, 37.0], [-2.69, 5.44, 33.49], [-1.62, 4.45, 33.49], [-2.69, 5.46, 29.97], [-2.95, 4.03, 29.96], [-0.23, 4.89, 40.56], [0.84, 3.9, 40.56], [-0.15, 4.92, 37.0], [-0.42, 3.49, 37.0], [-0.27, 4.9, 33.49], [0.8, 3.91, 33.49], [-0.27, 4.93, 29.98], [-0.53, 3.49, 29.98], [-5.89, 8.39, 40.56], [-4.81, 7.4, 40.56], [-5.8, 8.42, 37.0], [-6.07, 6.99, 37.0], [2.15, 4.36, 33.5], [-4.85, 7.42, 33.49], [2.15, 4.39, 29.99], [-6.19, 6.99, 29.98], [-4.27, 3.54, 40.56], [-3.2, 2.55, 40.56], [-4.19, 3.57, 37.0], [-0.42, 10.22, 37.0], [-4.31, 3.55, 33.49], [-3.24, 2.57, 33.49], [-4.3, 3.58, 29.97], [-0.53, 10.22, 29.98], [-1.85, 3.0, 40.56], [-0.77, 2.02, 40.56], [-1.77, 3.04, 37.0], [-2.03, 1.6, 37.0], [-1.88, 3.02, 33.49], [-0.81, 2.03, 33.49], [-1.88, 3.04, 29.97], [-2.15, 1.6, 29.96], [0.58, 2.47, 40.56], [-6.43, 5.52, 40.56], [0.66, 2.5, 37.0], [0.39, 1.06, 37.0], [0.54, 2.48, 33.49], [-6.47, 5.53, 33.49], [0.54, 2.5, 29.98], [0.28, 1.07, 29.98], [-5.08, 5.97, 40.56], [-4.01, 4.98, 40.56], [-5.0, 6.0, 37.0], [-5.26, 4.56, 37.0], [-5.12, 5.98, 33.49], [-4.05, 4.99, 33.49], [-5.11, 6.0, 29.98], [-5.38, 4.57, 29.97], [-1.85, 9.74, 40.56], [-0.77, 8.75, 40.56], [-1.77, 9.77, 37.0], [-2.03, 8.33, 37.0], [-1.88, 9.75, 33.48], [-0.81, 8.76, 33.49], [-1.88, 9.77, 29.98], [-2.15, 8.34, 29.98], [0.58, 9.2, 40.56], [1.65, 8.21, 40.56], [0.66, 9.23, 37.0], [0.39, 7.79, 37.0], [0.54, 9.21, 33.49], [1.61, 8.22, 33.49], [0.54, 9.23, 29.97], [0.27, 7.8, 29.97], [-1.04, 0.58, 40.56], [-4.01, 11.71, 40.56], [-0.96, 0.61, 37.0], [2.81, 7.25, 37.0], [-1.08, 0.59, 33.49], [-4.04, 11.72, 33.49], [-1.07, 0.62, 29.96], [2.7, 7.26, 29.97], [-6.69, 4.08, 40.56], [-5.62, 3.09, 40.56], [-6.61, 4.11, 37.0], [-2.84, 10.75, 37.0], [-6.73, 4.1, 33.49], [-5.66, 3.11, 33.48], [-6.73, 4.12, 29.98], [-2.95, 10.76, 29.98], [-1.04, 7.31, 40.56], [0.03, 6.32, 40.56], [-0.96, 7.34, 37.0], [-1.22, 5.91, 37.0], [-1.08, 7.32, 33.49], [-0.0, 6.34, 33.49], [-1.08, 7.35, 29.97], [-1.34, 5.92, 29.98], [1.38, 6.77, 40.56], [2.46, 5.79, 40.56], [1.46, 6.8, 37.0], [1.2, 5.37, 37.0], [1.35, 6.79, 33.49], [2.42, 5.8, 33.49], [1.35, 6.81, 29.98], [1.08, 5.38, 29.98], [-4.27, 10.27, 40.56], [-3.2, 9.29, 40.56], [-4.19, 10.3, 37.0], [-4.45, 8.87, 37.0], [-4.31, 10.29, 33.49], [-3.24, 9.3, 33.49], [-4.31, 10.31, 29.98], [-4.57, 8.88, 29.99], [-3.46, 7.85, 40.56], [-2.39, 6.86, 40.56], [-3.38, 7.88, 37.0], [-3.65, 6.45, 37.0], [-3.5, 7.86, 33.49], [-2.43, 6.87, 33.48], [-3.5, 7.89, 29.98], [-3.76, 6.45, 29.98]], "relaxed_positions_A": [[-2.02, 4.04, 7.44], [-4.03, 6.05, 8.34], [-4.03, 4.03, 9.96], [-2.02, 6.05, 9.95], [-2.02, 4.04, 11.56], [-4.04, 6.06, 12.38], [-2.02, 4.04, 14.49], [-4.04, 6.06, 15.31], [-4.04, 4.04, 16.9], [-2.02, 6.06, 16.9], [-2.02, 4.04, 18.49], [-4.04, 6.06, 19.32], [-2.02, 4.04, 21.42], [-4.04, 6.06, 22.25], [-4.04, 4.04, 23.84], [-2.02, 6.06, 23.84], [-2.02, 4.04, 25.44], [-4.04, 6.06, 26.34], [-2.02, 8.08, 7.44], [-4.03, 10.09, 8.34], [-4.03, 8.07, 9.96], [-2.02, 10.09, 9.95], [-2.02, 8.08, 11.56], [-4.04, 10.1, 12.38], [-2.02, 8.08, 14.49], [-4.04, 10.1, 15.31], [-4.04, 8.08, 16.9], [-2.02, 10.1, 16.9], [-2.02, 8.08, 18.49], [-4.04, 10.1, 19.32], [-2.02, 8.08, 21.42], [-4.04, 10.1, 22.25], [-4.04, 8.08, 23.85], [-2.02, 10.1, 23.85], [-2.02, 8.08, 25.45], [-4.04, 10.1, 26.34], [-6.06, 4.04, 7.44], [0.0, 2.01, 8.34], [-4.03, 12.11, 9.96], [-6.06, 6.05, 9.95], [-6.06, 4.04, 11.56], [0.0, 2.02, 12.38], [-6.06, 4.04, 14.49], [0.0, 2.02, 15.31], [0.0, 0.0, 16.9], [-6.06, 6.06, 16.9], [-6.06, 4.04, 18.49], [0.0, 2.02, 19.32], [-6.06, 4.04, 21.42], [0.0, 2.02, 22.25], [-4.04, 12.12, 23.85], [-6.06, 6.06, 23.85], [-6.06, 4.04, 25.44], [0.0, 2.02, 26.34], [-6.06, 8.08, 7.44], [0.0, 6.05, 8.34], [0.01, 4.03, 9.96], [2.02, 6.05, 9.95], [-6.06, 8.08, 11.56], [0.0, 6.06, 12.38], [2.02, 4.04, 14.49], [0.0, 6.06, 15.31], [0.0, 4.04, 16.9], [2.02, 6.06, 16.9], [2.02, 4.04, 18.49], [0.0, 6.06, 19.32], [2.02, 4.04, 21.42], [0.0, 6.06, 22.25], [0.0, 4.04, 23.85], [2.02, 6.06, 23.85], [-6.06, 8.08, 25.45], [-0.0, 6.06, 26.34], [2.02, 8.08, 7.44], [0.0, 10.09, 8.34], [0.01, 8.07, 9.96], [-2.02, 2.02, 9.95], [2.02, 8.08, 11.56], [0.0, 10.1, 12.38], [2.02, 8.08, 14.49], [0.0, 10.1, 15.31], [0.0, 8.08, 16.9], [-2.02, 2.02, 16.9], [2.02, 8.08, 18.49], [0.0, 10.1, 19.32], [2.02, 8.08, 21.42], [-4.04, 2.02, 22.25], [0.0, 8.08, 23.85], [-2.02, 2.02, 23.85], [2.02, 8.08, 25.45], [0.0, 10.1, 26.34], [-2.84, 5.39, 40.12], [-1.77, 4.4, 40.12], [-2.76, 5.42, 36.57], [-3.03, 3.99, 36.57], [-2.65, 5.46, 33.24], [-1.58, 4.47, 33.24], [-2.74, 5.46, 29.88], [-3.0, 4.03, 29.88], [-0.42, 4.85, 40.12], [0.65, 3.87, 40.12], [-0.34, 4.88, 36.57], [-0.61, 3.45, 36.57], [-0.22, 4.92, 33.24], [0.85, 3.93, 33.24], [-0.32, 4.93, 29.88], [-0.58, 3.49, 29.88], [-6.08, 8.35, 40.12], [-5.0, 7.37, 40.12], [-6.0, 8.38, 36.57], [-6.26, 6.95, 36.57], [2.2, 4.39, 33.24], [-4.81, 7.44, 33.24], [2.1, 4.39, 29.87], [-6.24, 6.99, 29.88], [-4.46, 3.51, 40.12], [-3.39, 2.52, 40.12], [-4.38, 3.54, 36.57], [-0.61, 10.18, 36.57], [-4.26, 3.58, 33.25], [-3.19, 2.59, 33.25], [-4.36, 3.58, 29.88], [-0.58, 10.22, 29.89], [-2.04, 2.97, 40.12], [-0.96, 1.98, 40.12], [-1.96, 3.0, 36.57], [-2.22, 1.57, 36.57], [-1.84, 3.04, 33.24], [-0.77, 2.05, 33.24], [-1.94, 3.04, 29.87], [-2.2, 1.61, 29.87], [0.39, 2.43, 40.12], [-6.62, 5.48, 40.12], [0.47, 2.46, 36.57], [0.2, 1.03, 36.57], [0.59, 2.5, 33.24], [-6.42, 5.55, 33.24], [0.48, 2.5, 29.89], [0.22, 1.07, 29.88], [-5.27, 5.93, 40.12], [-4.2, 4.94, 40.12], [-5.19, 5.96, 36.57], [-5.45, 4.53, 36.57], [-5.07, 6.0, 33.24], [-4.0, 5.01, 33.25], [-5.17, 6.0, 29.88], [-5.43, 4.57, 29.88], [-2.04, 9.7, 40.12], [-0.96, 8.71, 40.12], [-1.96, 9.73, 36.57], [-2.22, 8.3, 36.57], [-1.84, 9.77, 33.24], [-0.77, 8.78, 33.24], [-1.94, 9.77, 29.88], [-2.2, 8.34, 29.87], [0.39, 9.16, 40.12], [1.46, 8.17, 40.12], [0.47, 9.19, 36.57], [0.2, 7.76, 36.57], [0.58, 9.23, 33.24], [1.65, 8.24, 33.24], [0.48, 9.23, 29.88], [0.23, 7.8, 29.88], [-1.23, 0.55, 40.12], [-4.2, 11.67, 40.12], [-1.15, 0.58, 36.57], [2.62, 7.22, 36.57], [-1.03, 0.62, 33.24], [-4.0, 11.74, 33.24], [-1.13, 0.62, 29.88], [2.65, 7.26, 29.88], [-6.88, 4.05, 40.12], [-5.81, 3.06, 40.12], [-6.8, 4.08, 36.57], [-3.03, 10.72, 36.57], [-6.68, 4.12, 33.24], [-5.62, 3.13, 33.24], [-6.79, 4.12, 29.88], [-3.01, 10.76, 29.88], [-1.23, 7.28, 40.12], [-0.16, 6.29, 40.12], [-1.15, 7.31, 36.57], [-1.41, 5.87, 36.57], [-1.03, 7.35, 33.24], [0.04, 6.36, 33.24], [-1.13, 7.35, 29.88], [-1.39, 5.92, 29.88], [1.19, 6.74, 40.12], [2.27, 5.75, 40.12], [1.27, 6.77, 36.57], [1.01, 5.33, 36.57], [1.39, 6.81, 33.24], [2.46, 5.82, 33.24], [1.29, 6.81, 29.88], [1.03, 5.38, 29.88], [-4.46, 10.24, 40.12], [-3.39, 9.25, 40.12], [-4.38, 10.27, 36.57], [-4.64, 8.83, 36.57], [-4.26, 10.31, 33.24], [-3.19, 9.32, 33.24], [-4.36, 10.31, 29.89], [-4.62, 8.88, 29.88], [-3.65, 7.82, 40.12], [-2.58, 6.83, 40.12], [-3.57, 7.85, 36.57], [-3.84, 6.41, 36.57], [-3.45, 7.88, 33.24], [-2.38, 6.89, 33.24], [-3.55, 7.89, 29.88], [-3.81, 6.45, 29.89]], "largest_force_eV_per_A": 0.07}, "notes_on_the_results": {"warnings": ["The Fermi level has reached r²SCAN's own conduction band, whose carriers hold it back, so the barriers are less sure. The edges are read just behind the relaxed atoms.", "C has few states at its Fermi level, which its faces, strain or doping can therefore move, and it's calculated without spin–orbit coupling. On this k-mesh its slab shows a gap of 0.24 eV, within which that level is unsure, and the standard errors allow half of it."]}, "run_times": ["structure search with the learned potential PET-MAD and D3 (210 atoms): 772 s on 16 vCPUs (Intel Xeon).", "r²SCAN+rVV10 potentials and edges of a bulk crystal in our DFT code (6 atoms): 9 s on 16 vCPUs (Intel Xeon).", "HSE06 band edges of a bulk crystal in our DFT code (6 atoms): 19 s on 16 vCPUs (Intel Xeon).", "r²SCAN+rVV10 relaxation of a slab in our DFT code, 3 runs (90 to 210 atoms): 94 to 1,590 s each on 16 vCPUs (Intel Xeon).", "r²SCAN+rVV10 single point of a slab in our DFT code (210 atoms): 312 s on 60 vCPUs (AMD EPYC).", "r²SCAN+rVV10 single point of a slab in our DFT code, 2 runs (90 to 120 atoms): 80 to 114 s each on 16 vCPUs (AMD EPYC)."]}